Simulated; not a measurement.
{"series": "Ordered monolayers: R = 12,12,12-trifluorododecyl; bare Mo(110); 3.58 molecules per nm²", "what_changes": "the head", "about": "These values are gathered from the members' own records, and the series may have further members that aren't given here. A pair of members is compared in the methods that have both. The methods disagree on it if two put it in opposite orders, each by more than any stated margin, and it's otherwise too close to tell if one is within that margin. Signs are counted likewise. A percentage is null where the mean size is within the margin. Agreement between methods doesn't show that they're right.", "quantities": [{"quantity": "the energy of the equation, per molecule, in eV", "methods_and_checks": ["Plane-wave PAW DFT in VASP 6.6.1, at 0 K with no vibrations. rev-vdW-DF2 relaxed the structures, and r²SCAN+rVV10, optB88-vdW and BEEF-vdW are single points on those. These calculations missed our marks against measured monolayers, as their changes of work function are off by 69 to 87%, mostly too negative, and their energies are unchecked. A second, harder search of 55 random layers found a packing over 0.1 eV lower for 3 of them, by up to 0.3 eV (16%). It moved their changes of work function, which depend strongly on the packing, by about 0.14 eV (12%) on average, and by up to 1.6 eV."], "members": [{"member": "R–COOH → RCOO* + ½ H₂", "note": "A carboxylate has bent over, and binds through its carbon too, with two single C–O bonds. Its dipole is unlike the upright form's.", "rev-vdW-DF2": -3.4, "r²SCAN+rVV10": -3.59, "optB88-vdW": -3.84, "BEEF-vdW": -2.67}, {"member": "R–PO(OH)₂ → RPO₃H* + ½ H₂", "rev-vdW-DF2": -3.68, "r²SCAN+rVV10": -3.89, "optB88-vdW": -4.21, "BEEF-vdW": -3.15}, {"member": "R–SH → RS* + ½ H₂", "rev-vdW-DF2": -3.48, "r²SCAN+rVV10": -3.68, "optB88-vdW": -3.82, "BEEF-vdW": -3.07}], "agreement": {"margin": 0.1, "all methods": {"on_each_member's_sign": {"agree": 3, "disagree": 0}, "on_each_pair's_order": {"agree": 1, "disagree": 0, "too_close_to_tell": 2}}, "r²SCAN+rVV10 against rev-vdW-DF2": {"on_each_member's_sign": {"agree": 3, "disagree": 0}, "on_each_pair's_order": {"agree": 2, "disagree": 0, "too_close_to_tell": 1}, "mean_difference": -0.2, "mean_absolute_difference_as_percent_of_the_mean_size": 5.7, "mean_absolute_difference_in_changes_between_members_as_percent_of_their_mean_size": 7.1}, "optB88-vdW against rev-vdW-DF2": {"on_each_member's_sign": {"agree": 3, "disagree": 0}, "on_each_pair's_order": {"agree": 2, "disagree": 0, "too_close_to_tell": 1}, "mean_difference": -0.437, "mean_absolute_difference_as_percent_of_the_mean_size": 12.4, "mean_absolute_difference_in_changes_between_members_as_percent_of_their_mean_size": 67.9}, "BEEF-vdW against rev-vdW-DF2": {"on_each_member's_sign": {"agree": 3, "disagree": 0}, "on_each_pair's_order": {"agree": 1, "disagree": 0, "too_close_to_tell": 2}, "mean_difference": 0.557, "mean_absolute_difference_as_percent_of_the_mean_size": 15.8, "mean_absolute_difference_in_changes_between_members_as_percent_of_their_mean_size": 114.3}}}, {"quantity": "the change of work function, in eV", "methods_and_checks": ["Plane-wave PAW DFT in VASP 6.6.1, at 0 K with no vibrations. rev-vdW-DF2 relaxed the structures, and r²SCAN+rVV10, optB88-vdW and BEEF-vdW are single points on those. These calculations missed our marks against measured monolayers, as their changes of work function are off by 69 to 87%, mostly too negative, and their energies are unchecked. A second, harder search of 55 random layers found a packing over 0.1 eV lower for 3 of them, by up to 0.3 eV (16%). It moved their changes of work function, which depend strongly on the packing, by about 0.14 eV (12%) on average, and by up to 1.6 eV."], "members": [{"member": "R–COOH → RCOO* + ½ H₂", "note": "A carboxylate has bent over, and binds through its carbon too, with two single C–O bonds. Its dipole is unlike the upright form's.", "rev-vdW-DF2": 0.01, "r²SCAN+rVV10": -0.05, "optB88-vdW": 0.07, "BEEF-vdW": 0.18}, {"member": "R–PO(OH)₂ → RPO₃H* + ½ H₂", "rev-vdW-DF2": -0.88, "r²SCAN+rVV10": -0.96, "optB88-vdW": -0.85, "BEEF-vdW": -0.75}, {"member": "R–SH → RS* + ½ H₂", "rev-vdW-DF2": -0.81, "r²SCAN+rVV10": -0.86, "optB88-vdW": -0.77, "BEEF-vdW": -0.66}], "agreement": {"margin": 0.3, "all methods": {"on_each_member's_sign": {"agree": 2, "disagree": 0, "too_close_to_tell": 1}, "on_each_pair's_order": {"agree": 2, "disagree": 0, "too_close_to_tell": 1}}, "r²SCAN+rVV10 against rev-vdW-DF2": {"on_each_member's_sign": {"agree": 2, "disagree": 0, "too_close_to_tell": 1}, "on_each_pair's_order": {"agree": 2, "disagree": 0, "too_close_to_tell": 1}, "mean_difference": -0.0633, "mean_absolute_difference_as_percent_of_the_mean_size": 11.2, "mean_absolute_difference_in_changes_between_members_as_percent_of_their_mean_size": 3.4}, "optB88-vdW against rev-vdW-DF2": {"on_each_member's_sign": {"agree": 2, "disagree": 0, "too_close_to_tell": 1}, "on_each_pair's_order": {"agree": 2, "disagree": 0, "too_close_to_tell": 1}, "mean_difference": 0.0433, "mean_absolute_difference_as_percent_of_the_mean_size": 7.6, "mean_absolute_difference_in_changes_between_members_as_percent_of_their_mean_size": 3.4}, "BEEF-vdW against rev-vdW-DF2": {"on_each_member's_sign": {"agree": 2, "disagree": 0, "too_close_to_tell": 1}, "on_each_pair's_order": {"agree": 2, "disagree": 0, "too_close_to_tell": 1}, "mean_difference": 0.15, "mean_absolute_difference_as_percent_of_the_mean_size": 26.5, "mean_absolute_difference_in_changes_between_members_as_percent_of_their_mean_size": 4.5}}}]}